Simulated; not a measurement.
{"title": "Native point defects in Os2Al3", "crystal": {"formula": "Os2Al3", "structure": "Os2Al3 type", "space group": "I4/mmm (139)", "r²SCAN conventional cell's edges in Å, and its angles": [3.106, 3.106, 14.172, 90.0, 90.0, 90.0]}, "method": "Plane-wave PAW DFT in our DFT code, in a periodic cell of 125 sites, at the perfect crystal's lattice at 0 K, with no spin–orbit coupling or zero-point energy. The learned potential PET-MAD proposed the starting structures, and gives none of the values. Structures and vibrations are r²SCAN's, without spin, with 0.25 eV of Gaussian smearing and k-points about 0.24 Å⁻¹ apart. Energies are single points on an interpolated mesh that is three times as fine, extrapolated from 0.15 eV of smearing to none, each with a search for lower electronic and magnetic states at 0.40 Å⁻¹. PBEsol and RPBE take those structures, scaled to their own volumes of the crystal. The smooth cutoff's middle is 540 eV in r²SCAN and 360 eV in the others. Each energy is corrected to zero pressure, by r²SCAN's stress and bulk modulus. The vibrations of 3 higher forms were run separately, in 13 minutes on an H100, and aren't among its listed runs.", "lab_check": "This method missed its lab check. The main method differed from the measured values of 12 energies of vacancies' formation and migration by 12% on average; 5 elements' activation energies of self-diffusion by 3% on average; 5 elements' diffusion coefficients at high temperatures by a factor of 6.9 on average (all too low); 7 tracers' activation energies in compounds by 27% on average (5 too high); and 4 tracers' diffusion coefficients in compounds by a factor of 110 on average (all too low). Those are in Al, Co, Cu, Mo, MoSi2, Ni2Si, Ni3Al, NiAl, TiAl and W, and we found no firm value for Ru, Rh or Ir. Only the compounds' tracers were outside our limits. Compounds were taken as exactly stoichiometric, though a slight excess of one element can move their energies by more than these misses.", "our_tests": "In r²SCAN, in five or six crystals of high symmetry, cells of over twice the size moved 24 single defects' formation energies by 2% on average (0.13 eV at most), and 10 vacancies' barriers by 2% (0.08 eV). One of those cells' 9 searches for an interstitial missed its lowest form, by 0.2 eV. Denser k-points moved such energies by under 1% on average, and prefactors by up to threefold. A second search, on another potential, repeated 20 of 20 defects' barriers, and VASP's single points differed on 13 by under 1% on average (0.04 eV at most). A search can still miss a lower form or route. ", "about": "Defects are dilute and in equilibrium, which a real film may be far from at 400 °C or less. All methods take their entropies from r²SCAN's classical harmonic vibrations, with any under 1.0 THz raised to that, and with an even thermal expansion to first order. Electrons' and spins' entropies are left out. A compound's formation energies are effective ones: the slope of the Arrhenius plot of a defect's number at 300 °C, at a fixed composition, which is about zero for the defect that holds an excess. An excess of either element is held in solution, though a real crystal may shed it as another phase. Lengths are in Å, volumes in Å³, charges in e and moments in μB. Bader charges are rough, and are left out where the program found their basins unstable.", "search": "Each unlike site's vacancy or antisite was shaken, and an extra atom was tried in the holes and as dumbbells. DFT relaxed the lowest few of each. A compound's vacancy may fall lower by taking in an atom of the other element, which isn't sought here.", "supercell": [[7.7646, -7.7646, 7.086], [7.7646, 7.7646, 7.086], [-7.7646, 7.7646, 7.086]], "perfect crystal, in r²SCAN": {"Al": {"mean Bader charge": 2.17, "mean Bader volume": 4.63}, "Os": {"mean Bader charge": -3.26, "mean Bader volume": 27.2}}, "sets of far-apart defects that keep the composition, eV": {"the vacancies of one formula unit": {"r²SCAN": 11.31, "PBEsol": 10.8, "RPBE": 9.85}, "one antisite of each kind": {"r²SCAN": 2.67, "PBEsol": 2.72, "RPBE": 2.57}, "Os's vacancy and interstitial": {"r²SCAN": 9.04, "PBEsol": 8.72, "RPBE": 8.06}, "Al's vacancy and interstitial": {"r²SCAN": 7.79, "PBEsol": 7.5, "RPBE": 6.98}}, "defects": [{"defect": "Al vacancy", "stoichiometric": {"effective formation energy, eV": {"r²SCAN": 2.53, "PBEsol": 2.37, "RPBE": 2.18}, "log10 of its share of the sites at 400 °C": {"r²SCAN": -18.2, "PBEsol": -17.0, "RPBE": -15.5}}, "0.2 at.% more Al": {"effective formation energy, eV": {"r²SCAN": 3.07, "PBEsol": 2.91, "RPBE": 2.69}, "log10 of its share of the sites at 400 °C": {"r²SCAN": -21.5, "PBEsol": -20.3, "RPBE": -18.7}}, "0.2 at.% more Os": {"effective formation energy, eV": {"r²SCAN": 2.0, "PBEsol": 1.83, "RPBE": 1.66}, "log10 of its share of the sites at 400 °C": {"r²SCAN": -15.0, "PBEsol": -13.7, "RPBE": -12.4}}, "r²SCAN relaxation volume": -6.4, "in r²SCAN": {"parts": [{"part": "Al vacancy", "site's multiplicity and symmetry": "4, 4mm", "neighbours": {"Os": "4 at 2.46, 1 at 3.04", "Al": "4 at 2.55, 1 at 2.80, 4 at 3.09"}, "neighbours in the perfect cell": {"Os": "4 at 2.53, 1 at 2.80", "Al": "4 at 2.68, 1 at 2.77, 4 at 3.11"}, "neighbours' mean Bader charges": {"Os": -2.82, "Al": 2.13}}]}, "structure": {"elements, in order": "Al74Os50", "positions": [[4.6602, -4.6578, 7.058], [4.659, -4.6587, 4.3033], [7.7804, -4.659, 7.0732], [7.752, -4.659, 9.8442], [0.007, 3.1057, 11.3955], [-0.0169, 0.0169, 0.0113], [-0.0505, 0.0506, 2.7764], [0.0244, -0.0244, 11.3883], [1.5701, -1.5701, 7.0973], [1.6039, -1.6038, 9.8624], [1.5288, -1.5287, 4.3023], [4.6585, -1.5375, 7.0734], [4.6585, -1.5659, 9.8441], [4.6587, -1.546, 4.3095], [7.748, -1.5697, 7.0974], [7.7145, -1.6031, 9.8624], [0.0247, 6.2364, 11.3882], [-1.5016, 1.5014, 7.1148], [-1.5462, 1.5462, 9.8806], [-1.6499, 1.6495, 4.2744], [1.5356, 1.5527, 7.0825], [1.5615, 1.5513, 9.866], [1.542, 1.5612, 4.3085], [4.6589, 1.5486, 7.085], [4.6588, 1.5523, 9.8613], [4.6588, 1.5539, 4.3191], [7.7818, 1.5526, 7.0827], [7.756, 1.5514, 9.8661], [0.0108, 9.3255, 11.3947], [-4.71, 4.7098, 7.1148], [-4.6653, 4.6653, 9.8806], [-4.5619, 4.5614, 4.2746], [-1.5012, 4.7104, 7.1148], [-1.5461, 4.6656, 9.8805], [-1.6492, 4.5623, 4.2742], [1.5354, 4.6588, 7.0825], [1.5614, 4.6602, 9.866], [1.5419, 4.6503, 4.3084], [3.1015, 3.1059, 14.171], [3.1053, 3.1058, 16.9474], [3.1068, 3.1058, 11.405], [4.6588, 4.6632, 7.085], [4.6588, 4.6595, 9.8614], [4.6587, 4.6577, 4.319], [6.2161, 3.1059, 14.171], [6.2125, 3.1059, 16.9475], [6.2107, 3.1059, 11.405], [7.782, 4.6591, 7.0826], [7.7561, 4.6603, 9.8661], [0.0109, 12.4154, 11.3946], [9.3008, 3.1056, 14.1589], [9.3291, 3.1057, 16.931], [9.3106, 3.1058, 11.3956], [-4.6588, 7.7473, 7.0825], [-4.6602, 7.7731, 9.866], [3.1143, -0.0111, 11.3944], [-1.5528, 7.7471, 7.0824], [-1.5515, 7.773, 9.866], [6.2032, -0.0112, 11.3943], [1.5704, 7.7822, 7.0973], [1.6043, 7.816, 9.8623], [9.2937, -0.0239, 11.3885], [3.1056, 6.2288, 14.1687], [3.1043, 6.2031, 16.9521], [3.1139, 6.2226, 11.3946], [4.6585, 7.7485, 7.0732], [4.6586, 7.7768, 9.8445], [12.4233, -0.007, 11.3956], [6.2119, 6.229, 14.1686], [6.2131, 6.2032, 16.9521], [6.2035, 6.2227, 11.3944], [3.055, 9.2667, 14.2008], [3.0994, 9.3111, 16.9666], [3.2031, 9.415, 11.361], [-3.1053, 3.1061, 5.8164], [-3.1057, 3.1059, 8.6253], [-0.0381, 3.1057, 5.5614], [0.0068, 3.1058, 8.6158], [-0.0222, 0.0221, 5.5479], [0.0199, -0.02, 8.618], [1.5753, -1.5752, 12.6339], [1.5332, -1.5332, 1.532], [4.6588, -1.5912, 12.6475], [-3.1058, 6.2184, 8.6158], [7.7427, -1.5748, 12.6339], [0.0202, 6.2319, 8.618], [-1.5391, 1.5391, 12.6445], [-1.6137, 1.6129, 1.5037], [1.5569, 1.5429, 12.6589], [1.551, 1.5546, 1.5161], [4.6588, 1.5455, 12.66], [-3.1057, 9.3205, 8.5961], [7.7604, 1.5429, 12.6588], [0.002, 9.3191, 8.6022], [3.0922, -3.0922, 5.5586], [3.1659, -3.1676, 8.5898], [-1.5388, 4.6728, 12.6442], [6.1523, -3.1656, 8.5896], [1.5568, 4.6687, 12.6589], [9.3156, -3.1077, 8.6022], [3.0984, 3.1058, 5.574], [3.1088, 3.1059, 8.5961], [4.6588, 4.6662, 12.66], [4.6588, 4.6557, 15.6821], [-1.5455, 10.8705, 12.6601], [6.2087, 3.1059, 8.5961], [7.7606, 4.6688, 12.6588], [7.7666, 4.6572, 15.6882], [1.5906, 10.8705, 12.6478], [9.3108, 3.1059, 8.616], [3.096, 0.0039, 5.573], [3.1076, -0.0021, 8.6021], [-1.543, 7.7684, 12.659], [6.2099, -0.002, 8.6022], [1.5755, 7.7871, 12.6341], [9.298, -0.0195, 8.618], [10.8604, -1.557, 12.659], [3.1074, 6.2138, 8.6021], [4.6588, 7.8024, 12.6476], [4.6587, 7.7578, 15.702], [6.2216, 6.2077, 19.7449], [6.21, 6.2137, 8.6022], [10.857, 1.5395, 12.6448], [3.1673, 9.3797, 8.5899]]}}, {"defect": "Al vacancy", "stoichiometric": {"effective formation energy, eV": {"r²SCAN": 3.92, "PBEsol": 3.8, "RPBE": 3.47}, "log10 of its share of the sites at 400 °C": {"r²SCAN": -27.9, "PBEsol": -27.0, "RPBE": -24.5}}, "0.2 at.% more Al": {"effective formation energy, eV": {"r²SCAN": 4.46, "PBEsol": 4.35, "RPBE": 3.99}, "log10 of its share of the sites at 400 °C": {"r²SCAN": -31.1, "PBEsol": -30.3, "RPBE": -27.6}}, "0.2 at.% more Os": {"effective formation energy, eV": {"r²SCAN": 3.39, "PBEsol": 3.26, "RPBE": 2.96}, "log10 of its share of the sites at 400 °C": {"r²SCAN": -24.6, "PBEsol": -23.6, "RPBE": -21.4}}, "r²SCAN relaxation volume": -3.8, "in r²SCAN": {"parts": [{"part": "Al vacancy", "site's multiplicity and symmetry": "2, 4/mmm", "neighbours": {"Os": "8 at 2.65", "Al": "2 at 2.66, 4 at 3.13"}, "neighbours in the perfect cell": {"Os": "8 at 2.67", "Al": "2 at 2.77, 4 at 3.11"}, "neighbours' mean Bader charges": {"Os": -2.97, "Al": 2.15}}]}}, {"defect": "Os vacancy", "stoichiometric": {"effective formation energy, eV": {"r²SCAN": 1.86, "PBEsol": 1.85, "RPBE": 1.66}, "log10 of its share of the sites at 400 °C": {"r²SCAN": -13.8, "PBEsol": -13.7, "RPBE": -12.3}}, "0.2 at.% more Al": {"effective formation energy, eV": {"r²SCAN": 1.06, "PBEsol": 1.03, "RPBE": 0.89}, "log10 of its share of the sites at 400 °C": {"r²SCAN": -8.9, "PBEsol": -8.7, "RPBE": -7.6}}, "0.2 at.% more Os": {"effective formation energy, eV": {"r²SCAN": 2.66, "PBEsol": 2.66, "RPBE": 2.43}, "log10 of its share of the sites at 400 °C": {"r²SCAN": -18.7, "PBEsol": -18.7, "RPBE": -16.9}}, "r²SCAN relaxation volume": -1.0, "in r²SCAN": {"parts": [{"part": "Os vacancy", "neighbours": {"Al": "4 at 2.42, 4 at 2.73, 1 at 2.96", "Os": "1 at 3.04, 4 at 3.10"}, "neighbours in the perfect cell": {"Al": "4 at 2.53, 4 at 2.67, 1 at 2.80", "Os": "1 at 3.03, 4 at 3.11"}, "neighbours' mean Bader charges": {"Al": 2.0, "Os": -3.52}}]}, "structure": {"elements, in order": "Al75Os49", "positions": [[4.6588, -4.6585, 7.0255], [4.6588, -4.6587, 9.7011], [4.6589, -4.6587, 4.289], [7.7764, -4.6587, 7.07], [7.7303, -4.6587, 9.8621], [0.006, 3.1059, 11.389], [0.008, -0.0081, -0.0108], [-0.0324, 0.0325, 2.7926], [0.0181, -0.0181, 11.3915], [1.5448, -1.5449, 7.0751], [1.5853, -1.5853, 9.8786], [1.5348, -1.5348, 4.3053], [4.6588, -1.5412, 7.0699], [4.6587, -1.5871, 9.862], [4.6589, -1.5469, 4.3029], [7.7729, -1.5448, 7.0751], [7.7323, -1.5853, 9.8786], [0.0183, 6.2299, 11.3914], [-1.5182, 1.5185, 7.1205], [-1.5326, 1.5328, 9.8695], [-1.6177, 1.6176, 4.3828], [1.5584, 1.5274, 7.0946], [1.5571, 1.5532, 9.8616], [1.5475, 1.5622, 4.3087], [4.6588, 1.539, 7.0887], [4.6587, 1.5525, 9.8558], [4.6588, 1.5582, 4.3117], [7.7591, 1.5274, 7.0947], [7.7605, 1.5532, 9.8616], [0.0054, 9.3268, 11.3947], [-4.6934, 4.6933, 7.1207], [-4.6788, 4.6789, 9.8696], [-4.594, 4.5941, 4.3828], [-1.5182, 4.6934, 7.1206], [-1.5327, 4.6789, 9.8695], [-1.6178, 4.5943, 4.3829], [1.5585, 4.6843, 7.0947], [1.5572, 4.6584, 9.8616], [1.5475, 4.6496, 4.3088], [3.092, 3.1058, 14.1747], [3.1055, 3.1058, 16.9419], [3.1112, 3.1058, 11.3978], [4.6588, 4.6726, 7.0888], [4.6588, 4.6591, 9.8559], [4.6588, 4.6535, 4.3118], [6.2256, 3.1058, 14.1747], [6.212, 3.1059, 16.9419], [6.2064, 3.1058, 11.3977], [7.759, 4.6843, 7.0947], [7.7605, 4.6584, 9.8616], [0.0053, 12.4143, 11.3948], [9.3058, 3.106, 14.156], [9.3519, 3.106, 16.9481], [9.3117, 3.1058, 11.389], [-4.6845, 7.7702, 7.0948], [-4.6584, 7.7688, 9.8616], [3.115, -0.0054, 11.3948], [-1.5272, 7.7702, 7.0947], [-1.5531, 7.7688, 9.8616], [6.2025, -0.0054, 11.3948], [1.5449, 7.7566, 7.0752], [1.5854, 7.7971, 9.8786], [9.2995, -0.0181, 11.3914], [3.0802, 6.2061, 14.1807], [3.1063, 6.2076, 16.9476], [3.1151, 6.2172, 11.3947], [4.6588, 7.753, 7.07], [4.6588, 7.799, 9.862], [12.4234, -0.0058, 11.389], [6.2374, 6.2061, 14.1807], [6.2113, 6.2076, 16.9476], [6.2026, 6.2172, 11.3947], [3.0711, 9.2831, 14.2067], [3.0858, 9.2974, 16.9556], [3.1708, 9.3824, 11.4688], [-3.1058, 3.1059, 8.6161], [-0.0061, 3.1059, 5.6001], [-0.0083, 3.1059, 8.5878], [-0.0173, 0.0173, 5.5652], [0.0183, -0.0183, 8.6157], [1.5702, -1.5702, 12.6514], [1.5346, -1.5346, 1.5299], [4.6588, -1.5588, 12.6864], [-3.1058, 6.2033, 8.5877], [7.7474, -1.5702, 12.6513], [0.0185, 6.2301, 8.6159], [-1.5485, 1.5486, 12.6323], [-1.5517, 1.5517, 1.4665], [1.5579, 1.5513, 12.6496], [1.5411, 1.5573, 1.5246], [4.6588, 1.553, 12.6626], [-3.1058, 9.3182, 8.5934], [7.7597, 1.5513, 12.6495], [0.0119, 9.322, 8.6106], [3.1015, -3.1013, 5.546], [3.1045, -3.1045, 8.5524], [-1.5483, 4.6633, 12.6322], [6.2129, -3.1045, 8.5525], [1.558, 4.6604, 12.6495], [9.3058, -3.1102, 8.6106], [3.106, 3.1058, 5.5765], [3.1066, 3.1058, 8.5933], [4.6588, 4.6587, 12.6625], [4.6587, 4.6581, 15.6793], [-1.5531, 10.8704, 12.6625], [6.2111, 3.1058, 8.5934], [7.7596, 4.6604, 12.6494], [7.7764, 4.6544, 15.6966], [1.5589, 10.8705, 12.6862], [9.326, 3.1059, 8.5877], [3.1042, 0.005, 5.5634], [3.1102, -0.0118, 8.6104], [-1.5511, 7.7696, 12.6494], [6.2074, -0.0118, 8.6105], [1.5704, 7.7821, 12.6512], [9.2993, -0.0183, 8.6158], [10.8688, -1.5579, 12.6495], [3.1103, 6.2236, 8.6106], [4.6588, 7.7705, 12.6864], [4.6588, 7.7732, 15.6736], [6.2133, 6.2067, 19.7356], [6.2073, 6.2235, 8.6107], [10.8661, 1.5486, 12.6322], [3.1046, 9.3164, 8.5524]]}}, {"defect": "Al on Os's site", "stoichiometric": {"effective formation energy, eV": {"r²SCAN": 1.33, "PBEsol": 1.36, "RPBE": 1.28}, "log10 of its share of the sites at 400 °C": {"r²SCAN": -10.9, "PBEsol": -11.0, "RPBE": -10.5}}, "0.2 at.% more Al": {"effective formation energy, eV": {"r²SCAN": 0.0, "PBEsol": 0.0, "RPBE": 0.0}, "log10 of its share of the sites at 400 °C": {"r²SCAN": -2.7, "PBEsol": -2.7, "RPBE": -2.7}}, "0.2 at.% more Os": {"effective formation energy, eV": {"r²SCAN": 2.67, "PBEsol": 2.72, "RPBE": 2.57}, "log10 of its share of the sites at 400 °C": {"r²SCAN": -19.0, "PBEsol": -19.4, "RPBE": -18.3}}, "r²SCAN relaxation volume": 3.6, "in r²SCAN": {"parts": [{"part": "Al on Os's site", "neighbours": {"Al": "4 at 2.68, 4 at 2.72, 1 at 3.06", "Os": "1 at 2.73, 4 at 3.05"}, "Bader charge": 0.85, "Bader volume": 11.0}]}, "structure": {"elements, in order": "Al76Os49", "positions": [[4.6583, -4.6591, 7.0658], [4.6577, -4.6594, 9.7599], [4.6591, -4.6592, 4.3379], [7.7748, -4.6594, 7.0775], [7.7609, -4.6593, 9.8486], [0.0025, 3.1052, 11.3946], [0.0026, -0.0023, -0.0046], [0.0051, -0.0052, 2.7748], [-0.003, 0.0035, 11.3942], [1.5507, -1.55, 7.0807], [1.5477, -1.5473, 9.8604], [1.5567, -1.5559, 4.3079], [4.6592, -1.5433, 7.0772], [4.659, -1.5566, 9.8485], [4.6591, -1.5507, 4.3085], [7.7668, -1.5511, 7.0813], [7.7696, -1.5479, 9.8606], [-0.0033, 6.208, 11.3942], [-1.4575, 1.4564, 7.1391], [-1.5601, 1.56, 9.8543], [-1.5228, 1.5219, 4.2711], [1.5529, 1.5391, 7.093], [1.5612, 1.5546, 9.8695], [1.5479, 1.5644, 4.3142], [4.6595, 1.5404, 7.0912], [4.6589, 1.5544, 9.859], [4.6595, 1.5592, 4.3181], [7.7652, 1.5396, 7.0932], [7.7567, 1.555, 9.8696], [0.0053, 9.3293, 11.4005], [-4.7548, 4.7551, 7.1398], [-4.651, 4.6514, 9.8546], [-4.6901, 4.6899, 4.2708], [-1.4569, 4.754, 7.1395], [-1.5597, 4.6509, 9.8545], [-1.5223, 4.6891, 4.2712], [1.552, 4.672, 7.093], [1.5604, 4.6564, 9.8695], [1.5475, 4.6471, 4.314], [3.0933, 3.106, 14.1774], [3.1079, 3.1059, 16.945], [3.1118, 3.1058, 11.4042], [4.6589, 4.6723, 7.0911], [4.6583, 4.6577, 9.859], [4.6591, 4.6532, 4.3181], [6.2247, 3.1066, 14.177], [6.2107, 3.1065, 16.9449], [6.2054, 3.1062, 11.4041], [7.7658, 4.673, 7.0931], [7.7571, 4.6569, 9.8697], [0.0056, 12.4127, 11.4003], [9.3072, 3.106, 14.163], [9.3206, 3.106, 16.9344], [9.3152, 3.1056, 11.3946], [-4.6716, 7.7639, 7.0933], [-4.6562, 7.7726, 9.8697], [3.1177, -0.0055, 11.4005], [-1.5392, 7.7636, 7.093], [-1.5545, 7.7723, 9.8697], [6.2003, -0.0055, 11.4003], [1.5498, 7.762, 7.0808], [1.547, 7.7595, 9.8604], [9.3206, 0.0032, 11.3938], [3.0915, 6.2124, 14.1791], [3.1074, 6.2038, 16.9556], [3.1165, 6.2171, 11.4002], [4.6581, 7.7542, 7.0773], [4.6583, 7.7681, 9.8485], [12.4231, -0.0026, 11.3946], [6.2254, 6.213, 14.1788], [6.21, 6.2045, 16.9555], [6.2004, 6.217, 11.4001], [3.0092, 9.2214, 14.2254], [3.1135, 9.3249, 16.9401], [3.0745, 9.2867, 11.357], [-3.1073, 3.106, 5.7375], [-3.106, 3.1056, 8.4643], [-0.0636, 3.1053, 5.5753], [0.0017, 3.1052, 8.5938], [-0.0008, 0.0012, 5.567], [0.013, -0.0123, 8.6235], [1.5543, -1.5536, 12.654], [1.5408, -1.5401, 1.5381], [4.6589, -1.6171, 12.6611], [-3.1055, 6.2131, 8.5945], [7.7633, -1.5544, 12.6534], [0.0123, 6.2239, 8.6235], [-1.5539, 1.5535, 12.6528], [-1.5492, 1.5486, 1.5046], [1.558, 1.5501, 12.6539], [1.5508, 1.5534, 1.5198], [4.6592, 1.5466, 12.6698], [-3.1052, 9.3165, 8.5952], [7.7598, 1.5502, 12.6532], [0.0022, 9.3184, 8.605], [3.1069, -3.1069, 5.5664], [3.1015, -3.1014, 8.5901], [-1.5538, 4.6573, 12.6527], [6.2157, -3.1025, 8.5908], [1.5574, 4.6611, 12.6537], [9.3149, -3.1069, 8.6058], [3.0997, 3.106, 5.5835], [3.1049, 3.1059, 8.595], [4.6586, 4.6657, 12.6695], [4.6589, 4.6605, 15.6812], [-1.5461, 10.871, 12.6699], [6.2129, 3.1063, 8.5954], [7.7602, 4.6618, 12.6531], [7.7672, 4.6589, 15.691], [1.6165, 10.8709, 12.6609], [9.3159, 3.106, 8.5946], [3.1037, 0.0049, 5.5673], [3.1072, -0.0025, 8.6051], [-1.55, 7.7692, 12.6536], [6.2112, -0.0027, 8.6056], [1.5531, 7.7654, 12.6536], [9.3046, -0.0127, 8.624], [10.8672, -1.5577, 12.6533], [3.1058, 6.2142, 8.6053], [4.6581, 7.8277, 12.6607], [4.6583, 7.7629, 15.6801], [6.2145, 6.2076, 19.7397], [6.2111, 6.2143, 8.6057], [10.8711, 1.5536, 12.6524], [3.101, 9.3131, 8.5899]]}}, {"defect": "Os on Al's site", "stoichiometric": {"effective formation energy, eV": {"r²SCAN": 1.33, "PBEsol": 1.36, "RPBE": 1.28}, "log10 of its share of the sites at 400 °C": {"r²SCAN": -10.9, "PBEsol": -11.0, "RPBE": -10.5}}, "0.2 at.% more Al": {"effective formation energy, eV": {"r²SCAN": 2.67, "PBEsol": 2.72, "RPBE": 2.57}, "log10 of its share of the sites at 400 °C": {"r²SCAN": -19.0, "PBEsol": -19.4, "RPBE": -18.3}}, "0.2 at.% more Os": {"effective formation energy, eV": {"r²SCAN": 0.0, "PBEsol": 0.0, "RPBE": 0.0}, "log10 of its share of the sites at 400 °C": {"r²SCAN": -2.7, "PBEsol": -2.7, "RPBE": -2.7}}, "r²SCAN relaxation volume": 2.3, "in r²SCAN": {"parts": [{"part": "Os on Al's site", "site's multiplicity and symmetry": "2, 4/mmm", "neighbours": {"Os": "8 at 2.66", "Al": "2 at 2.81, 4 at 3.12"}, "Bader charge": -0.08, "Bader volume": 15.3, "moment": 1.29}]}, "structure": {"elements, in order": "Al74Os51", "positions": [[4.6588, -4.6586, 9.8929], [4.6587, -4.6588, 4.279], [7.7796, -4.6591, 7.086], [7.7705, -4.659, 9.878], [0.0059, 3.1056, 11.3799], [-0.0062, 0.0061, -0.0001], [0.0071, -0.0071, 2.7813], [0.0073, -0.0074, 11.3905], [1.5586, -1.5587, 7.0859], [1.545, -1.5451, 9.8677], [1.5447, -1.5448, 4.3041], [4.6591, -1.5382, 7.086], [4.6591, -1.547, 9.8781], [4.6588, -1.547, 4.2938], [7.7586, -1.559, 7.0859], [7.7721, -1.5453, 9.8675], [0.0076, 6.2196, 11.3903], [-1.5565, 1.5564, 7.086], [-1.5427, 1.5426, 9.8543], [-1.5429, 1.5429, 4.3176], [1.5641, 1.5555, 7.0861], [1.5551, 1.5488, 9.8548], [1.555, 1.5489, 4.3173], [4.6586, 1.5549, 7.086], [4.6588, 1.5508, 9.8616], [4.6586, 1.5509, 4.3105], [7.7535, 1.5556, 7.086], [7.7626, 1.549, 9.8547], [-0.0022, 9.3137, 11.4033], [-4.6557, 4.6557, 7.086], [-4.6694, 4.6693, 9.8544], [-4.6691, 4.6692, 4.3174], [-1.5561, 4.6554, 7.0862], [-1.5423, 4.6691, 9.8544], [-1.5426, 4.669, 4.3177], [1.564, 4.6561, 7.0861], [1.5549, 4.6627, 9.8548], [1.5549, 4.6627, 4.3173], [3.1077, 3.1059, 14.172], [3.1038, 3.1059, 16.9476], [3.1037, 3.1058, 11.3964], [4.6587, 4.6567, 7.0861], [4.6587, 4.6607, 9.8617], [4.6587, 4.6608, 4.3104], [6.2096, 3.1058, 14.172], [6.2137, 3.1058, 16.9476], [6.2137, 3.1057, 11.3965], [7.7536, 4.6559, 7.086], [7.7625, 4.6624, 9.8547], [-0.0021, 12.4271, 11.4034], [9.3026, 3.1057, 14.172], [9.3116, 3.1058, 16.9641], [9.3117, 3.1056, 11.3799], [-4.656, 7.7755, 7.086], [-4.6626, 7.7666, 9.8547], [3.1021, 0.0019, 11.4034], [-1.5557, 7.7757, 7.086], [-1.5491, 7.7668, 9.8547], [6.2156, 0.0021, 11.4034], [1.559, 7.7705, 7.0861], [1.5454, 7.7573, 9.8675], [9.3098, -0.0077, 11.3904], [3.1084, 6.2006, 14.172], [3.102, 6.2096, 16.9408], [3.1019, 6.2096, 11.4033], [4.6591, 7.7493, 7.0861], [4.6589, 7.7588, 9.878], [12.4235, -0.006, 11.38], [6.2091, 6.2005, 14.172], [6.2156, 6.2095, 16.9408], [6.2157, 6.2096, 11.4033], [3.1092, 9.3208, 14.1721], [3.0955, 9.3069, 16.9405], [3.0957, 9.3072, 11.4035], [-3.1061, 3.106, 5.5643], [-3.106, 3.106, 8.6081], [0.0009, 3.1058, 5.571], [0.0009, 3.1058, 8.6013], [0.0036, -0.0037, 5.5804], [0.0038, -0.0039, 8.5915], [1.5489, -1.549, 12.6663], [1.5487, -1.5489, 1.5057], [4.6589, -1.5521, 12.657], [-3.1058, 6.2125, 8.6013], [7.7685, -1.549, 12.6666], [0.004, 6.2158, 8.5918], [-1.5632, 1.5631, 12.6559], [-1.5632, 1.5632, 1.5159], [1.5419, 1.5524, 12.6529], [1.5419, 1.5525, 1.519], [4.6587, 1.5528, 12.6535], [-3.106, 9.3175, 8.6045], [7.7758, 1.5525, 12.653], [0.0111, 9.3172, 8.6051], [3.1156, -3.1156, 5.5696], [3.1157, -3.1156, 8.6022], [-1.5629, 4.6487, 12.6558], [6.2018, -3.1158, 8.6021], [1.5416, 4.6591, 12.6527], [9.3064, -3.1055, 8.6051], [3.1057, 3.1058, 5.5675], [3.1058, 3.1057, 8.6046], [4.6587, 4.6588, 12.6535], [4.6587, 4.6588, 15.6905], [-1.553, 10.8704, 12.6536], [6.2117, 3.1058, 8.6046], [7.7759, 4.6591, 12.6528], [7.7759, 4.6591, 15.6911], [1.552, 10.8704, 12.6568], [9.3167, 3.1058, 8.6011], [3.1054, -0.0114, 5.5669], [3.1056, -0.0114, 8.6052], [-1.5526, 7.7535, 12.6528], [6.2121, -0.011, 8.6051], [1.549, 7.7608, 12.6664], [9.3135, -0.004, 8.5916], [10.8701, -1.5418, 12.6529], [3.1055, 6.2228, 8.6053], [4.6587, 7.7637, 12.6569], [4.6588, 7.7637, 15.6872], [6.2121, 6.2226, 19.739], [6.2121, 6.2226, 8.6053], [10.8806, 1.5629, 12.6559], [3.1159, 9.3275, 8.6022], [4.6579, -4.658, 7.0858]]}}, {"defect": "Os on Al's site", "stoichiometric": {"effective formation energy, eV": {"r²SCAN": 2.04, "PBEsol": 1.87, "RPBE": 1.81}, "log10 of its share of the sites at 400 °C": {"r²SCAN": -15.3, "PBEsol": -14.0, "RPBE": -13.6}}, "0.2 at.% more Al": {"effective formation energy, eV": {"r²SCAN": 3.37, "PBEsol": 3.23, "RPBE": 3.09}, "log10 of its share of the sites at 400 °C": {"r²SCAN": -23.5, "PBEsol": -22.4, "RPBE": -21.4}}, "0.2 at.% more Os": {"effective formation energy, eV": {"r²SCAN": 0.7, "PBEsol": 0.51, "RPBE": 0.53}, "log10 of its share of the sites at 400 °C": {"r²SCAN": -7.1, "PBEsol": -5.7, "RPBE": -5.8}}, "r²SCAN relaxation volume": 2.8, "in r²SCAN": {"parts": [{"part": "Os on Al's site", "site's multiplicity and symmetry": "4, 4mm", "neighbours": {"Os": "5 at 2.56", "Al": "4 at 2.68, 1 at 2.96, 4 at 3.13"}, "Bader charge": -0.69, "Bader volume": 17.5, "moment": 0.68}]}}, {"defect": "Al interstitial", "stoichiometric": {"effective formation energy, eV": {"r²SCAN": 5.25, "PBEsol": 5.13, "RPBE": 4.8}, "log10 of its share of the sites at 400 °C": {"r²SCAN": -37.7, "PBEsol": -36.8, "RPBE": -34.3}}, "0.2 at.% more Al": {"effective formation energy, eV": {"r²SCAN": 4.72, "PBEsol": 4.59, "RPBE": 4.29}, "log10 of its share of the sites at 400 °C": {"r²SCAN": -34.4, "PBEsol": -33.5, "RPBE": -31.2}}, "0.2 at.% more Os": {"effective formation energy, eV": {"r²SCAN": 5.79, "PBEsol": 5.68, "RPBE": 5.32}, "log10 of its share of the sites at 400 °C": {"r²SCAN": -41.0, "PBEsol": -40.1, "RPBE": -37.4}}, "r²SCAN relaxation volume": 23.9, "in r²SCAN": {"parts": [{"part": "Al interstitial", "neighbours": {"Al": "1 at 2.25, 1 at 2.38", "Os": "4 at 2.33"}}], "dumbbell": "Al and Al share Al's site, 2.25 Å apart along about ⟨010⟩.", "other atoms far off any site, with that distance": [["Al", 1.12]]}, "structure": {"elements, in order": "Al76Os50", "positions": [[4.6735, -4.6594, 7.086], [4.6598, -4.6673, 9.8582], [4.6597, -4.6673, 4.3137], [7.7497, -4.6594, 7.086], [7.7635, -4.6673, 9.8582], [-0.0011, 3.0973, 11.3998], [-0.0012, -0.0036, -0.0001], [0.011, -0.0199, 2.759], [0.011, -0.0199, 11.4129], [1.5559, -1.5696, 7.086], [1.5692, -1.5714, 9.8656], [1.5692, -1.5714, 4.3064], [4.6737, -1.5529, 7.086], [4.6599, -1.5451, 9.8582], [4.6598, -1.5451, 4.3137], [7.7497, -1.5529, 7.0859], [7.7635, -1.5451, 9.8582], [-0.0011, 6.2195, 11.3997], [-1.5529, 1.1558, 7.086], [-1.553, 1.5007, 9.8896], [-1.5529, 1.5007, 4.2823], [1.556, 1.5109, 7.086], [1.5805, 1.5152, 9.8859], [1.5804, 1.5152, 4.2861], [4.66, 1.5559, 7.086], [4.6478, 1.5723, 9.8451], [4.6477, 1.5723, 4.3268], [7.7634, 1.5558, 7.0859], [7.7757, 1.5722, 9.8451], [0.0111, 9.3368, 11.4128], [-4.633, 4.6583, 7.0859], [-4.6761, 4.6583, 9.8877], [-4.676, 4.6582, 4.2843], [-1.553, 5.7852, 7.0859], [-1.553, 4.6581, 9.8445], [-1.5529, 4.6581, 4.3275], [1.5271, 4.6583, 7.086], [1.5702, 4.6582, 9.8877], [1.5701, 4.6582, 4.2843], [3.1028, 3.1221, 14.172], [3.0895, 3.1239, 16.9516], [3.0896, 3.1239, 11.3923], [4.6566, 4.6584, 7.086], [4.6482, 4.6585, 9.8424], [4.6481, 4.6584, 4.3296], [6.2117, 3.1536, 14.172], [6.2117, 3.124, 16.9681], [6.2118, 3.124, 11.3759], [7.7669, 4.6585, 7.0859], [7.7753, 4.6585, 9.8424], [0.0107, 12.4231, 11.4155], [9.3206, 3.1221, 14.172], [9.3339, 3.1238, 16.9517], [9.3339, 3.1239, 11.3923], [-4.6617, 7.8059, 7.086], [-4.6864, 7.8018, 9.886], [3.0783, 0.0372, 11.3719], [-1.5529, 8.1646, 7.086], [-1.5529, 7.8164, 9.8895], [6.2117, 0.0517, 11.3684], [1.5559, 7.8057, 7.086], [1.5805, 7.8017, 9.886], [9.3451, 0.0371, 11.372], [3.1029, 6.1949, 14.172], [3.0896, 6.1931, 16.9516], [3.0897, 6.1932, 11.3924], [4.66, 7.761, 7.086], [4.6478, 7.7447, 9.8451], [12.4123, -0.02, 11.4129], [6.2117, 6.1642, 14.172], [6.2117, 6.193, 16.9681], [6.2117, 6.193, 11.3759], [3.1028, 9.2756, 14.172], [3.0783, 9.2797, 16.9719], [3.0784, 9.2798, 11.3721], [-1.5529, 3.5368, 7.0861], [-3.1773, 3.0467, 8.6859], [0.0713, 3.0466, 5.4862], [0.0714, 3.0466, 8.6859], [0.0261, -0.0406, 5.5409], [0.0261, -0.0406, 8.6311], [1.5701, -1.5533, 12.6659], [1.5701, -1.5533, 1.5059], [4.5872, -1.4948, 12.5716], [-3.1774, 6.2699, 8.6863], [7.8361, -1.4948, 12.5716], [0.0715, 6.2698, 8.6863], [-1.553, 1.5404, 12.6522], [-1.5529, 1.5404, 1.5197], [1.5539, 1.5579, 12.6634], [1.5539, 1.5579, 1.5085], [4.6324, 1.5932, 12.6267], [-3.1322, 9.3578, 8.6312], [7.7911, 1.5931, 12.6267], [0.0265, 9.3577, 8.6312], [3.1118, -3.1061, 5.5766], [3.1118, -3.1061, 8.5954], [-1.553, 4.6584, 12.6475], [6.2117, -3.1062, 8.6105], [1.5469, 4.6585, 12.6626], [9.3115, -3.1062, 8.5953], [3.0888, 3.1055, 5.58], [3.0888, 3.1056, 8.592], [4.6533, 4.6585, 12.6472], [4.6533, 4.6585, 15.6967], [-1.5529, 10.8763, 12.6626], [6.2118, 3.1117, 8.5954], [7.7701, 4.6585, 12.6473], [7.7701, 4.6585, 15.6967], [1.5701, 10.8702, 12.6659], [9.3346, 3.1056, 8.592], [3.1049, -0.0056, 5.5774], [3.1049, -0.0056, 8.5946], [-1.5529, 7.7765, 12.6522], [6.2117, 0.0119, 8.6058], [1.5539, 7.759, 12.6634], [9.3185, -0.0056, 8.5945], [10.8533, -1.5534, 12.6659], [3.0887, 6.2112, 8.592], [4.6327, 7.724, 12.627], [4.6327, 7.724, 15.717], [6.2117, 6.2052, 19.7486], [6.2117, 6.2052, 8.5954], [10.8695, 1.5579, 12.6635], [3.1049, 9.3225, 8.5946], [-3.1772, 3.0467, 5.4861]]}}, {"defect": "Os on Al's site and Al interstitial, which the Os interstitial can turn into", "stoichiometric": {"effective formation energy, eV": {"r²SCAN": 6.7, "PBEsol": 6.37, "RPBE": 6.01}, "log10 of its share of the sites at 400 °C": {"r²SCAN": -48.9, "PBEsol": -46.5, "RPBE": -43.8}}, "0.2 at.% more Al": {"effective formation energy, eV": {"r²SCAN": 7.5, "PBEsol": 7.19, "RPBE": 6.78}, "log10 of its share of the sites at 400 °C": {"r²SCAN": -53.8, "PBEsol": -51.5, "RPBE": -48.4}}, "0.2 at.% more Os": {"effective formation energy, eV": {"r²SCAN": 5.9, "PBEsol": 5.56, "RPBE": 5.24}, "log10 of its share of the sites at 400 °C": {"r²SCAN": -44.0, "PBEsol": -41.5, "RPBE": -39.1}}, "r²SCAN relaxation volume": 26.7, "in r²SCAN": {"parts": [{"part": "Os on Al's site", "site's multiplicity and symmetry": "2, 4/mmm", "neighbours": {"Al": "1 at 2.33, 2 at 2.85, 1 at 2.87", "Os": "4 at 2.54, 4 at 2.90"}, "moment": 0.64}, {"part": "Al interstitial", "neighbours": {"Al": "1 at 2.24, 1 at 2.37", "Os": "4 at 2.33"}}], "dumbbell": "Al and Al share Al's site, 2.24 Å apart along about ⟨010⟩.", "the parts' distances from each other, from an antisite's lattice site": [4.27], "other atoms far off any site, with that distance": [["Al", 1.08]]}, "structure": {"elements, in order": "Al75Os51", "positions": [[4.6585, -4.6249, 9.9283], [4.6588, -4.6243, 4.2433], [7.797, -4.6581, 7.086], [7.7987, -4.6258, 9.8998], [0.0344, 3.139, 11.3584], [-0.0289, 0.0122, -0.0001], [0.022, 0.0055, 2.8033], [0.022, 0.0053, 11.3688], [1.5482, -1.5291, 7.0859], [1.5281, -1.5227, 9.8754], [1.5285, -1.5225, 4.2967], [4.6587, -1.4858, 7.086], [4.6587, -1.5209, 9.8993], [4.6588, -1.5206, 4.2727], [7.7692, -1.5297, 7.0861], [7.7887, -1.5232, 9.8751], [0.0241, 6.2412, 11.3832], [-1.5766, 1.5575, 7.086], [-1.5468, 1.5499, 9.8507], [-1.547, 1.5498, 4.3216], [1.5572, 1.5392, 7.086], [1.5412, 1.5304, 9.8623], [1.5411, 1.5307, 4.3098], [4.6589, 1.4995, 7.086], [4.659, 1.5328, 9.8844], [4.6591, 1.5333, 4.2877], [7.7606, 1.5389, 7.086], [7.7765, 1.5302, 9.8622], [0.0118, 9.2948, 11.396], [-4.6579, 4.6583, 7.0861], [-4.6803, 4.688, 9.8407], [-4.6805, 4.6876, 4.3312], [-1.5542, 4.6581, 7.0861], [-1.5315, 4.6878, 9.8408], [-1.5318, 4.6875, 4.3312], [1.5575, 4.6115, 7.0861], [1.526, 4.6228, 9.8814], [1.526, 4.623, 4.2908], [3.1098, 3.1067, 14.1721], [3.0943, 3.0906, 16.933], [3.0945, 3.0902, 11.4112], [4.6585, 4.2354, 7.0861], [4.6593, 4.6096, 9.8885], [4.6592, 4.6101, 4.2835], [6.2084, 3.1066, 14.172], [6.2238, 3.0903, 16.9328], [6.2239, 3.0902, 11.4112], [7.7599, 4.6117, 7.086], [7.7916, 4.6231, 9.8811], [0.0268, 12.3876, 11.3769], [9.2852, 3.1066, 14.1719], [9.283, 3.1384, 16.9857], [9.2829, 3.1389, 11.3583], [-4.6541, 7.7724, 7.086], [-4.6692, 7.7659, 9.8381], [3.0953, 0.0009, 11.42], [-1.5572, 7.7722, 7.086], [-1.5421, 7.7654, 9.8382], [6.2223, 0.0007, 11.42], [1.5818, 7.776, 7.086], [1.5309, 7.769, 9.8895], [9.2955, 0.0045, 11.3688], [3.12, 6.2019, 14.1722], [3.1001, 6.2027, 16.9413], [3.1004, 6.2024, 11.403], [4.6589, 6.6043, 7.0869], [4.6586, 7.7567, 9.8562], [12.4232, -0.0081, 11.402], [6.1979, 6.2021, 14.172], [6.2177, 6.2031, 16.9412], [6.2177, 6.2031, 11.4028], [3.1291, 9.3218, 14.1721], [3.0995, 9.3144, 16.9367], [3.0995, 9.314, 11.4075], [4.6588, -6.6891, 7.0849], [-3.1062, 3.122, 5.5589], [-3.106, 3.1223, 8.6133], [0.0008, 3.1004, 5.575], [0.001, 3.1004, 8.5971], [-0.0037, -0.0001, 5.5838], [-0.0038, -0.0002, 8.5882], [1.532, -1.5475, 12.6717], [1.5323, -1.5472, 1.5003], [4.6586, -1.5482, 12.6619], [-3.1057, 6.2169, 8.5962], [7.7851, -1.5479, 12.6717], [0.0209, 6.2167, 8.5865], [-1.4884, 1.6218, 12.556], [-1.4889, 1.6212, 1.6155], [1.5405, 1.5512, 12.6626], [1.5403, 1.5515, 1.5094], [4.659, 1.5487, 12.6594], [-3.1057, 9.3137, 8.5987], [7.7774, 1.551, 12.6627], [0.0128, 9.3154, 8.5952], [3.0967, -3.0802, 5.5479], [3.0965, -3.0805, 8.6244], [-1.5443, 4.6837, 12.6349], [6.2204, -3.081, 8.6237], [1.5339, 4.6648, 12.6598], [9.2981, -3.0996, 8.5983], [3.0797, 3.0626, 5.5388], [3.0798, 3.0622, 8.6333], [4.6592, 4.649, 12.6496], [4.6589, 4.6494, 15.6945], [-1.5265, 10.8273, 12.6248], [6.2381, 3.0625, 8.6332], [7.7842, 4.6653, 12.6597], [7.7842, 4.6651, 15.6842], [1.5519, 10.8648, 12.661], [9.3165, 3.1004, 8.5971], [3.0994, -0.0095, 5.5585], [3.0993, -0.01, 8.6136], [-1.5464, 7.7546, 12.6447], [6.2182, -0.0101, 8.6134], [1.5566, 7.7638, 12.6698], [9.3212, -0.0006, 8.5884], [10.795, -1.6035, 12.5672], [3.0301, 6.1604, 8.6914], [4.6588, 7.7602, 12.6477], [4.6587, 7.7606, 15.6964], [6.2875, 6.1618, 19.653], [6.288, 6.1616, 8.6915], [10.8059, 1.6212, 12.5559], [3.0415, 9.3847, 8.702], [4.6571, -4.3602, 7.0864]]}}, {"defect": "Os interstitial", "stoichiometric": {"effective formation energy, eV": {"r²SCAN": 7.18, "PBEsol": 6.88, "RPBE": 6.41}, "log10 of its share of the sites at 400 °C": {"r²SCAN": -50.9, "PBEsol": -48.6, "RPBE": -45.1}}, "0.2 at.% more Al": {"effective formation energy, eV": {"r²SCAN": 7.98, "PBEsol": 7.69, "RPBE": 7.18}, "log10 of its share of the sites at 400 °C": {"r²SCAN": -55.8, "PBEsol": -53.6, "RPBE": -49.8}}, "0.2 at.% more Os": {"effective formation energy, eV": {"r²SCAN": 6.38, "PBEsol": 6.06, "RPBE": 5.63}, "log10 of its share of the sites at 400 °C": {"r²SCAN": -46.0, "PBEsol": -43.6, "RPBE": -40.4}}, "r²SCAN relaxation volume": 29.1, "in r²SCAN": {"parts": [{"part": "Os interstitial", "neighbours": {"Al": "1 at 2.17, 2 at 2.53", "Os": "2 at 2.26"}, "Bader charge": -1.5, "Bader volume": 19.6}], "other atoms far off any site, with that distance": [["Al", 0.78]]}}], "doubts": ["Some of these results are doubtful; see the notes after them."], "notes_on_the_results": {"doubts": ["The search found other magnetic states, lower by up to 0.41 eV in r²SCAN, 0.12 eV in PBEsol and 0.20 eV in RPBE. Their energies are used, but their structures weren't relaxed again. r²SCAN tends to overstate metals' magnetism."]}, "run_times": ["r²SCAN relaxation of the crystal, and its stresses in each functional, in our DFT code (5 atoms): 214 s on 16 vCPUs (AMD EPYC).", "r²SCAN relaxation in our DFT code (125 atoms): 8 s on one H200.", "r²SCAN single point, with a search for lower electronic states, in our DFT code (125 atoms): 21 s on one H200.", "PBEsol single point, with a search for lower electronic states, in our DFT code (125 atoms): 12 s on one H200.", "RPBE single point, with a search for lower electronic states, in our DFT code (125 atoms): 12 s on one H200.", "r²SCAN vibrations in our DFT code, 2 runs (125 atoms): 12 to 13 s each on one H200.", "search for forms on a learned potential, 6 runs (124 to 126 atoms): 35 to 143 s each on 16 vCPUs (Intel Xeon).", "r²SCAN single points on proposed structures in our DFT code, 7 runs (124 to 126 atoms): 58 to 539 s each on 16 vCPUs (AMD EPYC, Intel Xeon).", "r²SCAN relaxation in our DFT code, 10 runs (124 to 126 atoms): 49 to 286 s each on 16 vCPUs (AMD EPYC, Intel Xeon).", "r²SCAN single point, with a search for lower electronic states, in our DFT code, 9 runs (124 to 126 atoms): 213 to 1,915 s each on 16 vCPUs (AMD EPYC, Intel Xeon).", "PBEsol single point, with a search for lower electronic states, in our DFT code, 9 runs (124 to 126 atoms): 91 to 696 s each on 16 vCPUs (AMD EPYC, Intel Xeon).", "RPBE single point, with a search for lower electronic states, in our DFT code, 9 runs (124 to 126 atoms): 96 to 596 s each on 16 vCPUs (AMD EPYC, Intel Xeon).", "r²SCAN vibrations, for some of the atoms, in our DFT code, 5 runs (124 to 126 atoms): 113 to 134 s each on one H100.", "r²SCAN vibrations, for some of the atoms, in our DFT code, 8 runs (124 to 126 atoms): 1,530 to 8,219 s each on 16 vCPUs (AMD EPYC, AMD EPYC 9R45, Intel Xeon, Intel Xeon 6975P-C)."]}